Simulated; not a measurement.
{"series": "Single impacts of H on bare Ru(0001), along the normal, aimed at a point 0.1 Å from the highest Ru atom", "what_changes": "the impact's energy", "about": "These values are gathered from the members' own records, and the series may have further members that aren't given here. A pair of members is compared in the methods that have both. The methods disagree on it if two put it in opposite orders, each by more than any stated margin, and it's otherwise too close to tell if one is within that margin. Signs are counted likewise. A percentage is null where the mean size is within the margin. Agreement between methods doesn't show that they're right.", "quantities": [{"quantity": "the share of its energy that the projectile takes away, in %", "methods_and_checks": ["Each value is from one trajectory of a neutral atom into a slab at rest, by Born–Oppenheimer dynamics in VASP in the functional that is named. It hasn't been checked against measurements. The periodic cells are small, which can change what leaves and the damage. Such cells were tested against much larger ones with Ar, on a learned potential. Where either cell lost an atom off its top, both lost as many in about 70%. The counts of broken bonds differed by 28% of their mean. Bonds are judged by distance."], "members": [{"member": "5 eV", "note": "In r²SCAN: The H is reflected, and keeps 4.79 eV (95.7% of its energy). Nothing else leaves within 74 fs. No bond is left broken or new. The share leaves out the H's loss to the metal's electrons, which may well be the larger. Its own record lists a doubt.", "r²SCAN": 95.7}, {"member": "25 eV", "note": "In r²SCAN: The H is reflected, and keeps 24.13 eV (96.5% of its energy). Nothing else leaves within 70 fs. No bond is left broken or new. The share leaves out the H's loss to the metal's electrons, which may well be the larger. Its own record lists a doubt.", "r²SCAN": 96.5}]}, {"quantity": "the projectile's greatest depth beneath the host's highest atom, in Å", "methods_and_checks": ["Each value is from one trajectory of a neutral atom into a slab at rest, by Born–Oppenheimer dynamics in VASP in the functional that is named. It hasn't been checked against measurements."], "members": [{"member": "5 eV", "note": "Its own record lists a doubt.", "r²SCAN": -1.01}, {"member": "25 eV", "note": "Its own record lists a doubt.", "r²SCAN": -0.76}]}, {"quantity": "the greatest kinetic energy of any of the slab's atoms, in eV", "methods_and_checks": ["Each value is from one trajectory of a neutral atom into a slab at rest, by Born–Oppenheimer dynamics in VASP in the functional that is named. It hasn't been checked against measurements."], "members": [{"member": "5 eV", "note": "Its own record lists a doubt.", "r²SCAN": 0.23}, {"member": "25 eV", "note": "Its own record lists a doubt.", "r²SCAN": 0.97}]}, {"quantity": "the potential energy at the step with the greatest force on the projectile, in eV", "methods_and_checks": ["Single points in VASP on structures from one r²SCAN trajectory for each member, counted from the slab at rest and the projectile far away. All the methods share those structures, and what an impact leaves is partly chance, so their agreement doesn't make a jump between members a trend. No such energy has been checked against a measurement."], "members": [{"member": "5 eV", "note": "Its own record lists a doubt.", "r²SCAN": 4.93, "r²SCAN+rVV10": 4.91, "PBEsol": 4.92, "RPBE": 5.27}, {"member": "25 eV", "note": "Its own record lists a doubt.", "r²SCAN": 24.67, "r²SCAN+rVV10": 24.66, "PBEsol": 24.74, "RPBE": 25.06}], "agreement": {"margin": 0.2, "all methods": {"on_each_member's_sign": {"agree": 2, "disagree": 0}, "on_each_pair's_order": {"agree": 1, "disagree": 0}}, "r²SCAN+rVV10 against r²SCAN": {"on_each_member's_sign": {"agree": 2, "disagree": 0}, "on_each_pair's_order": {"agree": 1, "disagree": 0}, "mean_difference": -0.015, "mean_absolute_difference_as_percent_of_the_mean_size": 0.1, "mean_absolute_difference_in_changes_between_members_as_percent_of_their_mean_size": 0.1}, "PBEsol against r²SCAN": {"on_each_member's_sign": {"agree": 2, "disagree": 0}, "on_each_pair's_order": {"agree": 1, "disagree": 0}, "mean_difference": 0.03, "mean_absolute_difference_as_percent_of_the_mean_size": 0.3, "mean_absolute_difference_in_changes_between_members_as_percent_of_their_mean_size": 0.4}, "RPBE against r²SCAN": {"on_each_member's_sign": {"agree": 2, "disagree": 0}, "on_each_pair's_order": {"agree": 1, "disagree": 0}, "mean_difference": 0.365, "mean_absolute_difference_as_percent_of_the_mean_size": 2.5, "mean_absolute_difference_in_changes_between_members_as_percent_of_their_mean_size": 0.3}}}]}